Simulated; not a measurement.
{"material": "P2₁/m V₂O₅(001) on Pmmm KAuO₂(011)", "family": "junctions of semiconductors and insulators", "design": {"substrate": "KAuO2", "film": "V2O5", "fit": 1}, "method": "One abrupt interface between two stoichiometric slabs in vacuum, at 0 K, with the film strained to the substrate. Indices are on the axes of each space group's standard setting. Each crystal was relaxed beforehand in r²SCAN+rVV10 in VASP. The learned potential PET-MAD ranked its faces and endings, and with D3 chose the arrangement, and but for magnetic metals and some other magnets set the film's thinning and inner displacements and each slab's far face, which DFT holds as they are. r²SCAN+rVV10 in our DFT code (PAW, 480 eV, dipole correction) relaxed up to 6 Å on each side of the interface, and the same atoms of each slab alone, for up to three pairs of endings. The values are those of the pair with the highest work of separation less the cost of its two cuts, which is the potential's less what the bare slabs gain in DFT. Band edges are those of the unstrained bulk crystals in HSE06, plus any spin–orbit shift from r²SCAN in VASP, lined up by the atoms' potentials in each slab's middle, and followed to the interface along any field there.", "check_against_measurements": {"summary": "The valence offsets were compared with published measurements on 103 pairs, whatever face was measured, and the conduction offsets on 40, many of them derived from measured gaps. They were 0.91 and 0.93 eV off (root mean square). Half of the valence offsets were within 0.38 eV, but 19 missed by over 1 eV, and the worst by 3.9 eV. Sorted afterwards, those with a face that is said to be made neutral by a partly filled plane, or with a warning of a field, did no better than predicting no change, and those with a gap of over 6 eV were about 1.2 eV off. The work and the dipole are unchecked. About a fifth of the library was added after this comparison: most of its magnets, ordered alloys and semimetals, every crystal of over 24 atoms, and those with Pr, Nd or a noble gas.", "properties": {"valence offset": {"bar": "missed, with a mean error in a change of 0.92 eV, against a bar of 0.35 and 1.76 for predicting no change", "least_change_taken_as_resolved": "0.95 eV"}, "conduction offset": {"bar": "missed, with a mean error in a change of 0.70 eV, against a bar of 0.35 and 1.42 for predicting no change", "least_change_taken_as_resolved": "0.95 eV"}}}, "warnings": ["Nothing tests how far the two crystals would react in time, or whether this interface could be grown. Other faces, endings or oxygen contents can give very different values."], "caution": "Some of these results are doubtful; see the notes after them.", "substrate": {"formula": "KAuO2", "space_group": "Pmmm", "lattice_lengths_A": [3.025, 3.519, 5.806], "face": "(011)", "cells_in_the_ending": 1, "outer_planes_before_relaxing": "O, KAu at 0.7 Å, O at 1.4 Å", "on_the_relaxed_bare_face": "each element's outermost atom lies at a depth of 0.0 Å for O, 0.5 Å for Au and 0.5 Å for K", "hse06_gap_eV": 2.9, "r2scan_rvv10_gap_without_spin_orbit_coupling_eV": 1.52, "spin_orbit_coupling_included": true, "bare_ionisation_energy_eV": 6.01, "bare_electron_affinity_eV": 3.11}, "film": {"formula": "V2O5", "space_group": "P2_1/m", "lattice_lengths_A": [6.248, 3.549, 6.996], "face": "(001)", "cells_in_the_ending": 1, "outer_planes_before_relaxing": "O, VO at 1.5 Å, O₂ at 2.2 Å, V at 2.8 Å", "on_the_relaxed_bare_face": "each element's outermost atom lies at a depth of 0.0 Å for O and 1.5 Å for V", "note": "The lattice lengths are the unstrained crystal's, and the bare levels the strained film's.", "hse06_gap_eV": 2.83, "r2scan_rvv10_gap_without_spin_orbit_coupling_eV": 1.75, "spin_orbit_coupling_included": false, "bare_ionisation_energy_eV": 9.74, "bare_electron_affinity_eV": 6.91}, "fit": "2 cells of V₂O₅(001) on 2 of KAuO₂(011), with [100] along [100], in 41.1 Å² and 148 atoms; the film is strained by −3.2% and −4.3% in the plane and +6.3% along its normal", "values": {"valence_offset_eV": -1.68, "conduction_offset_eV": -1.75, "work_of_separation_J_per_m2": 0.46, "shortest_distance_across_A": 2.69, "interface_dipole_eV": 2.05, "alignment": "staggered (type II), with the lower conduction edge in V₂O₅ and the higher valence edge in KAuO₂"}, "standard_errors": {"valence_offset_eV": 0.2, "conduction_offset_eV": 0.2, "interface_dipole_eV": 0.2}, "definitions": {"valence_offset_eV": "The film's valence edge less the substrate's.", "conduction_offset_eV": "The film's conduction edge less the substrate's.", "work_of_separation_J_per_m2": "The energy to part the interface into two relaxed slabs, with the film still strained.", "shortest_distance_across_A": "The shortest distance between an atom of the substrate and one of the film.", "interface_dipole_eV": "How far joining raises the film's levels against the substrate's, from where a common vacuum level puts them.", "standard_errors": "Rough allowances for tied endings, a field in a slab, charge in r²SCAN's bands or a semimetal's gap on the k-mesh. They aren't statistical, and leave out the method's own error."}, "search": ["the learned potential PET-MAD, with D3's dispersion, relaxed 32 placings, and has a work of separation of 0.68 J/m² for this one", "KAuO₂ ends, before relaxing and in one cell of its face, in O, KAu at 0.7 Å, O at 1.4 Å", "V₂O₅ ends, before relaxing and in one cell of its face, in O, VO at 1.5 Å, O₂ at 2.2 Å, V at 2.8 Å"], "other_endings": [], "bonding": "shortest distance across 2.69 Å (O–O, the film's atom first); contacts within 1.17 times their covalent radii and 0.7 Å of both atoms' shortest: O–K 9.7 per nm² at 2.73–3.05 Å", "structure": {"cell_A": [[6.05, 0.0, 0.0], [0.0, 6.789, 0.0], [0.0, 0.0, 60.48]], "symbols": "O K Au O O K Au O O K Au O O K Au O O K Au O O K Au O O K Au O O K Au O O K Au O O K Au O O K Au O O K Au O O K Au O O K Au O O K Au O O K Au O O O V O O V O O V O O V O O O O V O O V O O V O O V O O O O V O O V O O V O O V O O O O V O O V O O V O O V O O O O V O O V O O V O O V O O O O V O O V O O V O O V O O", "substrate_atoms": 64, "positions_from_the_learned_potential_A": [[1.52, 1.45, 7.13], [0.01, 6.14, 7.69], [0.0, 2.68, 7.59], [1.52, 3.92, 8.09], [1.51, 6.4, 10.03], [0.0, 4.16, 10.61], [0.0, 0.76, 10.68], [1.51, 1.93, 11.31], [1.51, 4.59, 12.95], [0.0, 2.33, 13.64], [0.0, 5.73, 13.64], [1.51, 0.08, 14.34], [1.51, 2.76, 15.96], [0.0, 0.51, 16.65], [0.0, 3.9, 16.65], [1.51, 5.04, 17.34], [1.51, 0.94, 18.97], [0.0, 5.47, 19.66], [0.0, 2.08, 19.66], [1.51, 3.22, 20.35], [1.51, 5.9, 21.98], [0.0, 3.65, 22.67], [0.0, 0.25, 22.67], [1.51, 1.4, 23.36], [1.51, 4.06, 24.97], [0.01, 1.77, 25.85], [0.01, 5.23, 25.62], [1.54, 6.39, 26.2], [1.54, 2.29, 28.05], [0.14, 6.65, 30.26], [0.02, 3.48, 28.61], [1.51, 4.7, 29.09], [4.54, 1.45, 7.13], [3.03, 6.14, 7.69], [3.03, 2.68, 7.59], [4.54, 3.92, 8.09], [4.54, 6.4, 10.03], [3.03, 4.16, 10.61], [3.03, 0.76, 10.68], [4.54, 1.93, 11.31], [4.54, 4.59, 12.95], [3.02, 2.33, 13.64], [3.02, 5.73, 13.64], [4.54, 0.08, 14.34], [4.54, 2.76, 15.96], [3.02, 0.51, 16.65], [3.02, 3.9, 16.65], [4.54, 5.04, 17.34], [4.54, 0.94, 18.97], [3.02, 5.47, 19.66], [3.02, 2.08, 19.66], [4.54, 3.22, 20.35], [4.54, 5.9, 21.98], [3.02, 3.65, 22.67], [3.02, 0.25, 22.67], [4.54, 1.4, 23.36], [4.55, 4.05, 24.98], [3.03, 1.85, 25.7], [3.03, 5.22, 25.59], [4.53, 6.39, 26.21], [4.54, 2.26, 28.12], [3.07, 0.04, 28.56], [3.04, 3.5, 28.64], [4.57, 4.67, 29.19], [0.74, 0.4, 53.35], [4.49, 0.38, 51.92], [0.33, 0.39, 51.85], [0.3, 2.08, 51.19], [2.1, 0.38, 50.96], [3.64, 0.39, 50.47], [3.89, 2.08, 49.86], [5.63, 0.38, 49.45], [5.89, 2.08, 48.86], [1.38, 2.08, 48.34], [3.17, 0.4, 48.1], [3.15, 2.12, 47.46], [5.02, 2.07, 47.41], [0.63, 0.31, 45.89], [2.85, 2.16, 45.92], [4.52, 0.39, 44.41], [0.33, 0.37, 44.35], [0.32, 2.1, 43.68], [2.12, 0.47, 43.53], [3.63, 0.37, 42.95], [3.91, 2.07, 42.37], [5.67, 0.39, 42.01], [5.94, 2.09, 41.42], [1.41, 2.0, 40.85], [3.21, 0.37, 40.7], [3.2, 2.1, 40.03], [5.06, 2.07, 39.97], [0.67, 0.31, 38.45], [2.89, 2.16, 38.49], [4.51, 0.38, 36.9], [0.33, 0.36, 36.93], [0.31, 2.08, 36.29], [2.09, 0.41, 36.03], [3.61, 0.4, 35.46], [3.9, 2.15, 34.9], [5.67, 0.4, 34.52], [5.89, 2.07, 33.89], [1.39, 2.12, 33.4], [3.2, 0.41, 33.37], [3.14, 2.05, 32.51], [5.05, 1.97, 32.41], [2.69, 1.79, 31.01], [0.74, 3.79, 53.35], [4.49, 3.78, 51.92], [0.33, 3.79, 51.85], [0.3, 5.48, 51.19], [2.1, 3.78, 50.96], [3.64, 3.78, 50.47], [3.89, 5.48, 49.86], [5.63, 3.78, 49.45], [5.89, 5.47, 48.86], [1.38, 5.47, 48.34], [3.17, 3.79, 48.1], [3.15, 5.52, 47.46], [5.02, 5.47, 47.41], [0.63, 3.71, 45.89], [2.85, 5.55, 45.92], [4.52, 3.79, 44.41], [0.33, 3.76, 44.35], [0.32, 5.49, 43.68], [2.12, 3.87, 43.53], [3.63, 3.77, 42.95], [3.91, 5.47, 42.37], [5.67, 3.79, 42.01], [5.94, 5.49, 41.42], [1.41, 5.39, 40.85], [3.21, 3.77, 40.7], [3.2, 5.5, 40.03], [5.06, 5.47, 39.97], [0.67, 3.71, 38.45], [2.89, 5.55, 38.49], [4.55, 3.82, 37.05], [0.39, 3.75, 36.93], [0.31, 5.46, 36.2], [2.13, 3.79, 36.08], [3.69, 3.79, 35.63], [3.88, 5.43, 34.89], [5.62, 3.76, 34.49], [5.97, 5.47, 34.02], [1.45, 5.43, 33.46], [3.21, 3.77, 32.8], [3.24, 5.55, 32.59], [5.1, 5.56, 32.51], [2.81, 5.88, 31.1]], "relaxed_positions_A": [[1.52, 1.45, 7.13], [0.01, 6.14, 7.69], [0.0, 2.68, 7.59], [1.52, 3.92, 8.09], [1.51, 6.4, 10.03], [0.0, 4.16, 10.61], [0.0, 0.76, 10.68], [1.51, 1.93, 11.31], [1.51, 4.59, 12.95], [0.0, 2.33, 13.64], [0.0, 5.73, 13.64], [1.51, 0.08, 14.34], [1.51, 2.76, 15.96], [0.0, 0.51, 16.65], [0.0, 3.9, 16.65], [1.51, 5.04, 17.34], [1.51, 0.94, 18.97], [0.0, 5.47, 19.66], [0.0, 2.08, 19.66], [1.51, 3.22, 20.35], [1.51, 5.9, 21.98], [0.0, 3.65, 22.67], [0.0, 0.25, 22.67], [1.51, 1.4, 23.36], [1.51, 4.06, 25.0], [0.0, 1.77, 25.79], [0.01, 5.23, 25.64], [1.53, 6.39, 26.22], [1.53, 2.32, 28.05], [0.11, 6.68, 30.27], [0.0, 3.51, 28.58], [1.49, 4.74, 29.0], [4.54, 1.45, 7.13], [3.03, 6.14, 7.69], [3.03, 2.68, 7.59], [4.54, 3.92, 8.09], [4.54, 6.4, 10.03], [3.03, 4.16, 10.61], [3.03, 0.76, 10.68], [4.54, 1.93, 11.31], [4.54, 4.59, 12.95], [3.02, 2.33, 13.64], [3.02, 5.73, 13.64], [4.54, 0.08, 14.34], [4.54, 2.76, 15.96], [3.02, 0.51, 16.65], [3.02, 3.9, 16.65], [4.54, 5.04, 17.34], [4.54, 0.94, 18.97], [3.02, 5.47, 19.66], [3.02, 2.08, 19.66], [4.54, 3.22, 20.35], [4.54, 5.9, 21.98], [3.02, 3.65, 22.67], [3.02, 0.25, 22.67], [4.54, 1.4, 23.36], [4.56, 4.05, 25.01], [3.03, 1.85, 25.66], [3.03, 5.22, 25.61], [4.53, 6.39, 26.23], [4.53, 2.29, 28.14], [3.05, 0.08, 28.53], [3.03, 3.53, 28.6], [4.57, 4.7, 29.12], [0.76, 0.41, 53.33], [4.51, 0.4, 51.9], [0.36, 0.41, 51.82], [0.32, 2.1, 51.17], [2.12, 0.4, 50.94], [3.66, 0.4, 50.44], [3.92, 2.1, 49.84], [5.65, 0.4, 49.43], [5.91, 2.09, 48.83], [1.4, 2.09, 48.31], [3.19, 0.41, 48.08], [3.17, 2.13, 47.43], [5.04, 2.09, 47.39], [0.66, 0.33, 45.87], [2.87, 2.17, 45.9], [4.54, 0.41, 44.39], [0.35, 0.38, 44.33], [0.34, 2.11, 43.66], [2.15, 0.49, 43.51], [3.66, 0.38, 42.93], [3.93, 2.09, 42.34], [5.69, 0.41, 41.99], [5.96, 2.11, 41.4], [1.43, 2.01, 40.83], [3.23, 0.38, 40.68], [3.22, 2.11, 40.01], [5.08, 2.09, 39.95], [0.69, 0.33, 38.43], [2.91, 2.17, 38.46], [4.51, 0.38, 36.9], [0.33, 0.36, 36.91], [0.31, 2.08, 36.26], [2.09, 0.39, 36.02], [3.61, 0.39, 35.45], [3.91, 2.13, 34.9], [5.66, 0.39, 34.53], [5.91, 2.07, 33.92], [1.41, 2.11, 33.4], [3.22, 0.4, 33.37], [3.14, 2.05, 32.53], [5.06, 1.98, 32.44], [2.7, 1.82, 31.02], [0.76, 3.81, 53.33], [4.51, 3.79, 51.9], [0.36, 3.8, 51.82], [0.32, 5.49, 51.17], [2.12, 3.79, 50.94], [3.66, 3.79, 50.44], [3.92, 5.49, 49.84], [5.65, 3.79, 49.43], [5.91, 5.49, 48.83], [1.4, 5.48, 48.31], [3.19, 3.81, 48.08], [3.17, 5.53, 47.43], [5.04, 5.48, 47.39], [0.66, 3.72, 45.87], [2.87, 5.56, 45.9], [4.54, 3.8, 44.39], [0.35, 3.78, 44.33], [0.34, 5.5, 43.66], [2.15, 3.88, 43.51], [3.66, 3.78, 42.93], [3.93, 5.48, 42.34], [5.69, 3.8, 41.99], [5.96, 5.5, 41.4], [1.43, 5.4, 40.83], [3.23, 3.78, 40.68], [3.22, 5.51, 40.01], [5.08, 5.48, 39.95], [0.69, 3.72, 38.43], [2.91, 5.56, 38.46], [4.54, 3.8, 37.03], [0.39, 3.75, 36.9], [0.31, 5.46, 36.2], [2.13, 3.78, 36.07], [3.69, 3.78, 35.6], [3.9, 5.43, 34.89], [5.63, 3.76, 34.52], [5.96, 5.47, 34.01], [1.44, 5.44, 33.45], [3.23, 3.77, 32.89], [3.21, 5.53, 32.59], [5.09, 5.55, 32.51], [2.8, 5.82, 31.1]], "largest_force_eV_per_A": 0.058}, "notes_on_the_results": {"warnings": ["The slab of KAuO₂ carries a field, by which its levels are put 0.18 eV higher at the interface than in its middle. The values are less sure for that.", "In the slab of V₂O₅, the elements' potentials have shifted from the bulk's by amounts that differ by 0.27 eV, and their mean places its edges.", "In r²SCAN's narrower gaps the two crystals' bands overlap, so charge that passes between them may make the offsets too small.", "The joined cell has rearranged, moving an atom of K in KAuO₂ by 1.6 Å, and another search could end elsewhere."]}, "run_times": ["structure search with the learned potential PET-MAD and D3 (148 atoms): 388 s on 16 vCPUs (AMD EPYC).", "r²SCAN+rVV10 potentials and edges of a bulk crystal in our DFT code, 2 runs (4 to 14 atoms): 5 to 6 s each on 16 vCPUs (AMD EPYC).", "HSE06 band edges of a bulk crystal in our DFT code, 2 runs (4 to 14 atoms): 8 to 11 s each on 16 vCPUs (AMD EPYC, Intel Xeon).", "r²SCAN+rVV10 relaxation of a slab in our DFT code, 3 runs (64 to 148 atoms): 163 to 1,371 s each on 16 vCPUs (Intel Xeon).", "r²SCAN+rVV10 single point of a slab in our DFT code, 3 runs (64 to 148 atoms): 64 to 614 s each on 16 vCPUs (Intel Xeon)."]}